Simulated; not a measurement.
{"formula": "Bi6MgO7(PO4)2", "space_group": "C2", "property": "orbital make-up of the electronic states", "method": {"name": "r²SCAN, with Löwdin's projections of the states", "program": "our DFT code", "known_error": "In our tests on 61 crystals, our DFT code and VASP agreed within 0.05 eV on a centre and 1 point on a share nine times in ten, but another choice of orbitals often changes a share by 10 to 60% of itself, and typically moves a centre by 0.1 eV, or by 0.3 for an early metal's d and 0.7 for a metal's p."}, "notes": ["Our DFT code projects the states on free atoms' orbitals, made orthogonal by Löwdin's method, and our own script averages over energy, so counts and shares are approximate.", "A shell's centre is the mean energy of the middle 80% of its filled states, over all its element's atoms, and its marks are the means around their 10% and 90% points. Its count includes its share of the bonds, so a formally empty shell has one too.", "What a shell has below the lowest energy that is counted, as in the 2s bands of N, O and F, is left out, so its count can be short.", "Energies are from the valence-band top, and states are counted down to −12 eV, or −17 for Bi 6s. A shell may have gaps between its marks, so its centre is a mean and needn't be a level. Weight in a distant band can pull a mark far out, and the centre too.", "The shares of the highest filled and the lowest empty state are means over any states that are degenerate with them. Those within 0.3 eV can differ, since a flatter band nearby can outweigh that state.", "The rest of the states lies in shells that aren't named, such as most elements' outer s, or in no orbital, as between the atoms. Most metals' empty p shells aren't projected on, so their neighbours' counts and shares take in part of that weight.", "These states are calculated without spin–orbit coupling, which would split Bi 6p.", "The remaining notes are on the crystal's structure and ground state.", "With spin–orbit coupling a gap in r²SCAN is usually too narrow, so it needn't be nearer the real one than the gap without."], "caution": "The crystal's structure or ground state is in some doubt; see the notes after the results.", "values": {"filled_shells": {"Bi 6s": {"electrons_per_atom": 1.8, "centre_eV": -7.96, "lower_mark_eV": -10.0, "upper_mark_eV": -0.9}, "Bi 6p": {"electrons_per_atom": 1.3, "centre_eV": -3.4, "lower_mark_eV": -5.5, "upper_mark_eV": -1.1}, "P 3p": {"electrons_per_atom": 1.0, "centre_eV": -4.94, "lower_mark_eV": -5.7, "upper_mark_eV": -2.5}, "O 2p": {"electrons_per_atom": 5.0, "centre_eV": -2.54, "lower_mark_eV": -6.0, "upper_mark_eV": -0.6}}, "shares_within_0.3_eV_of_the_valence_band_top_percent": {"O 2p": 82, "Bi 6s": 11, "Bi 6p": 5, "the rest": 2}, "shares_within_0.3_eV_of_the_conduction_band_bottom_percent": {"Bi 6p": 71, "O 2p": 9, "Bi 6s": 2, "the rest": 18}, "shares_of_the_highest_filled_state_percent": {"O 2p": 81, "Bi 6s": 12, "Bi 6p": 6, "the rest": 1}, "shares_of_the_lowest_empty_state_percent": {"Bi 6p": 71, "O 2p": 7, "Bi 6s": 1, "the rest": 21}}, "structure": {"cell": {"a": 15.386, "b": 5.468, "c": 16.961, "beta": 104.05}, "sites": [["Bi", "4c", 0.0273, 0, 0.7416], ["Bi", "4c", 0.0306, 0.4316, 0.407], ["Bi", "4c", 0.068, 0.433, 0.9214], ["Bi", "4c", 0.0977, 0.9321, 0.0868], ["Bi", "4c", 0.1474, 0.4662, 0.2397], ["Bi", "4c", 0.21, 0.9065, 0.3896], ["Mg", "4c", 0.1831, 0.4687, 0.7588], ["P", "4c", 0.1374, 0.8426, 0.5857], ["P", "4c", 0.2133, 0.959, 0.893], ["O", "2a", 0, 0.2075, 0], ["O", "2a", 0, 0.713, 0], ["O", "4c", 0.0213, 0.1712, 0.1601], ["O", "4c", 0.0371, 0.6647, 0.1598], ["O", "4c", 0.0403, 0.8199, 0.5969], ["O", "4c", 0.0623, 0.363, 0.7053], ["O", "4c", 0.0957, 0.1501, 0.3394], ["O", "4c", 0.1031, 0.6349, 0.3404], ["O", "4c", 0.1486, 0.6929, 0.5117], ["O", "4c", 0.1611, 0.1106, 0.5778], ["O", "4c", 0.1718, 0.9642, 0.9659], ["O", "4c", 0.1695, 0.1724, 0.835], ["O", "4c", 0.1836, 0.4923, 0.0872], ["O", "4c", 0.189, 0.7166, 0.8448], ["O", "4c", 0.2081, 0.83, 0.262], ["O", "4c", 0.2003, 0.7231, 0.6633]], "relaxed_in": "r²SCAN", "starting_structure": "a guess, made by putting other elements into another crystal's structure, and relaxing or resizing it with learned potentials"}, "ground_state": {"method": "r²SCAN", "program": "our DFT code", "energy_above_hull_meV_per_atom": 0, "magnetic_order": "none"}, "notes_on_the_results": {"notes": ["The remaining notes are on the crystal's structure and ground state.", "The ground state's band edges weren't searched for again with spin–orbit coupling, so its gap with that may be too wide.", "Without spin–orbit coupling, a wide gap in r²SCAN of an oxide of Bi is typically within about 10% of the measured edge of absorption."]}, "run_times": {"this_property": ["Our DFT code, r²SCAN single point with density of states (48 atoms, 75 k-points, 484-point k-mesh for the density of states): 9.4 min on 16 vCPUs (AMD EPYC)."]}}